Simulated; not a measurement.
{"what": "One Kr atom of 25 eV hits Mo(110), with half a layer of O in threefold hollows (2×1), along the normal, as an ion from a plasma would", "aimed_at": "a point 0.1 Å from the highest Mo atom", "series": "Other records change one of the energy, the projectile, the angle, the aim and the surface.", "method": "Born–Oppenheimer dynamics on r²SCAN forces from plane-wave PAW DFT in VASP, at a cutoff of 400 eV, with the PAW files Mo_sv_GW, O_GW_new and Kr_GW, the Γ point, Gaussian smearing of 0.2 eV and no dipole correction. Our script moved the atoms by velocity Verlet, with a varying time step. The slab was relaxed in r²SCAN, to forces of 0.03 eV/Å, and starts at rest, with no thermal or zero-point motion. The Kr arrives as a neutral atom with 25 eV far from the surface, and stands for an ion that has been neutralised on its way in. The atoms at the slab's back are on weak springs, with friction and a mass of at least 16 daltons, so that they take up the shock as a deep solid would. Atoms over 5.4 Å to the side of the first contact have a weaker friction, which takes up what would have spread sideways, unless the projectile has touched them or they're off their sites. Spin-polarised states are tried as atoms come loose, but only for H and for those with two or more unpaired electrons when free, and not always for fast ones, which can be taken out from 1 Å beyond a bond's length. If a trial's state is lower, and the atom or group that gains the moment is loose, that gets the difference back as motion, having been pulled back by too high a state. Otherwise the difference is lost. Whatever comes clear of the slab is taken out of the cell, and its energy is corrected for the rest of its way by calculating it and the slab apart. The run ends 60 fs after the last atom had 1 eV or was on its way out, or at a limit of time or steps. It goes on for up to 510 fs after the hardest collision while a halogen, or a projectile heavier than He, is driven in and most of the energy is potential, since it may then rebound. If a bond has changed, an atom other than H is over 2 Å from its place, or the slab has gained or lost an atom, it's then relaxed with its back held, which is a sudden quench.", "surface": "The slab was cut from the bulk crystal, with 4 atomic layers. The lowest 2 are held at the bulk's places. The pattern of O is borrowed from W(110). For this impact it was repeated sideways, to 1.62 times the area and thickened by 2.2 Å of its crystal. The cell is Mo₁₃₀O₁₃, over 182 Å², and 10.0 Å thick. Here only 26 atoms count as its back, and the rest are free.", "known_errors": "This is one trajectory, and no yield or mean. The first collision changes smoothly with the aim and the energy, but what leaves and what damage stays can change wholly with a shift of a few tenths of an Å, as a real surface's vibrations would bring. The surface is undamaged, where one under a plasma is soon disordered. The electrons stay in their ground state, so an ion's neutralisation energy and any heating of the electrons are left out. Along the part of its path that lies no more than 1 Å outside the slab, Lindhard and Scharff's formula puts the projectile's loss to them at 0.8 eV (3% of its energy), which is only a rough guide for so slow an atom. The usual cells' sizes and frictions were tested with the learned potential NEP89 and a ZBL repulsion, on 780 impacts of Ar at 25 to 75 eV on 13 surfaces, against cells of about 800 to 1,500 atoms, which for the amorphous ones were wider but no deeper. The projectile's fate was the same in 97%, and the energy that it kept differed by a mean 0.4% of the impact's. Where either cell lost an atom off its top, both lost as many in about 70%. The counts of broken bonds differed by 28% of their mean. This sort of impact hasn't been checked against measurements.", "depths": "Depths count down from the host's top, which is the highest atom of its own elements in the slab at rest, outside any loose molecule, and are negative above that. Bonds are judged by distance.", "first_atoms_near_the_line_of_flight_in_r²SCAN": [{"atom": "O", "depth_Å": -1.12, "off_the_line_by_Å": 1.77, "bonded_to": "3 Mo", "its_shortest_bond_Å": 2.03, "Bader_charge_e": -1.08}, {"atom": "O", "depth_Å": -1.12, "off_the_line_by_Å": 1.78, "bonded_to": "3 Mo", "its_shortest_bond_Å": 2.03, "Bader_charge_e": -1.08}, {"atom": "Mo", "depth_Å": 0.0, "off_the_line_by_Å": 0.1, "bonded_to": "10 Mo and 2 O", "its_shortest_bond_Å": 2.04, "Bader_charge_e": 0.61}, {"atom": "Mo", "depth_Å": 2.27, "off_the_line_by_Å": 1.51, "bonded_to": "14 Mo", "its_shortest_bond_Å": 2.69, "Bader_charge_e": 0.04}], "outcome_in_r²SCAN": "The Kr is reflected, and keeps 3.21 eV (12.9% of its energy). Nothing else leaves within 393 fs. Once relaxed, atoms of the slab that have moved by over 1 Å: 1 O (it began 1.1 Å above the host's top). The furthest move is 2.53 Å. Bonds between its remaining atoms that are broken: 2 Mo–O. New ones: 2 Mo–O (2.05 to 2.06 Å).", "the_trajectory_in_r²SCAN": {"fs": 393, "steps": 141, "the_projectile's_greatest_depth_Å": -1.51, "its_closest_approaches_Å": {"Mo": 1.75, "O": 2.18}, "what_came_clear": [{"what": "Kr", "through": "the top", "clear_after_fs": 219, "kinetic_energy_far_away_eV": 3.21, "degrees_from_the_normal": 35, "turned_by_degrees": 145, "cost_of_the_rest_of_its_way_when_taken_out_eV": 0.03}], "greatest_kinetic_energy_of_one_of_the_slab's_atoms_eV": {"Mo": {"in_the_trajectory": 13.6, "from_a_head-on_collision_of_two_free_atoms": 24.89}, "O": {"in_the_trajectory": 0.71, "from_a_head-on_collision_of_two_free_atoms": 13.46}}, "where_the_energy_is_at_the_end_eV": {"the_motion_of_all_that_left": 3.21, "the_motion_of_all_that_stayed": 5.51, "potential_energy": 9.69, "taken_up_by_friction": 6.61, "lost_by_the_total's_error": -0.03}, "some_steps": {"columns": ["fs", "the projectile's depth, Å", "its kinetic energy, eV", "its nearest atom, Å", "the slab's kinetic energy, eV", "the potential energy, eV"], "rows": [[1.3, -4.32, 25.04, "O 3.66", 0.0, -0.04], [9.8, -3.67, 24.97, "O 3.11", 0.0, 0.02], [18.4, -3.02, 24.31, "O 2.62", 0.02, 0.66], [27.3, -2.37, 21.59, "O 2.26", 0.31, 3.07], [37.4, -1.75, 10.3, "Mo 1.81", 2.32, 12.38], [40.0, -1.64, 6.1, "Mo 1.75", 4.22, 14.78], [63.2, -1.62, 2.59, "Mo 2.64", 11.6, 10.83], [87.2, -1.96, 2.98, "Mo 2.65", 10.5, 11.46], [111.2, -2.39, 3.12, "O 2.85", 7.46, 14.28], [135.2, -2.86, 3.09, "O 2.76", 5.21, 16.44], [183.2, -3.9, 3.23, "O 3.21", 6.28, 13.93], [207.2, -4.43, 3.24, "O 3.61", 9.43, 9.99], [249.2, null, null, null, 11.38, 7.04], [375.2, null, null, null, 5.57, 9.91]]}}, "the_hardest_collision": {"about": "The step with the greatest force on the projectile, before anything had left. Its potential energy counts from the slab at rest and the projectile far away, and is a single point in each method on r²SCAN's structures. ", "fs": 40.0, "depth_Å": -1.64, "nearest_atom": "Mo", "distance_Å": 1.75, "r²SCAN_force_eV_per_Å": 45.1, "the_projectile's_kinetic_energy_eV": 6.1, "potential_energy_eV": {"r²SCAN": 14.78, "r²SCAN+rVV10": 14.52, "PBEsol": 13.79, "RPBE": 15.53}, "the_methods'_spread": "1.74 eV, which is 7% of the impact's energy"}, "afterwards": {"about": "The slab was relaxed in r²SCAN to forces of 0.04 eV/Å, which can leave a few tenths of an eV of strain. The lasting energy is that of this slab, and of each atom or group that was taken out, relaxed and at rest, over the untouched slab's and the free projectile's. The other methods' are single points on r²SCAN's structures. One k-point couples the damage to its periodic images, so each method's value includes +0.17 eV, by which a shifted 2×2 mesh changes r²SCAN's on the same structures.", "lasting_energy_eV (negative is downhill)": {"r²SCAN": 0.43, "r²SCAN+rVV10": 0.43, "PBEsol": 0.34, "RPBE": 0.37}, "methods_on_its_sign": "they agree", "starting_places_with_no_like_atom_within_1_Å": "1 O", "the_furthest_moves_of_over_1_Å": ["O from -1.53 0.91 1.12 to -4.07 0.91 1.15"]}, "starting_structure": {"about": "36 atoms at and beneath the first contact, relaxed in r²SCAN. All places are in Cartesian Å, with x and y from the aim, and z from the host's top. The line of flight crosses x = y = 0 at z = 0.00.", "cell": [[-9.076, 10.268, 0.0], [-6.353, -12.835, 0.0], [0.0, 0.0, 24.0]], "atoms": ["O -0.63 -1.66 1.12", "O -1.53 0.91 1.12", "O 3.91 0.91 1.12", "O 0.28 -4.22 1.12", "O -2.44 3.48 1.12", "O 3.00 3.48 1.12", "O 4.82 -1.66 1.12", "Mo -0.09 -0.03 0.00", "Mo -1.00 2.53 0.00", "Mo 0.81 -2.60 0.00", "Mo 4.44 2.53 0.00", "Mo 2.50 0.07 -0.08", "Mo -2.95 0.07 -0.08", "Mo 1.59 2.64 -0.08", "Mo -2.04 -2.50 -0.08", "Mo 3.40 -2.49 -0.08", "Mo -3.86 2.64 -0.08", "Mo -1.13 -5.06 -0.08", "Mo 0.68 5.21 -0.08", "Mo -1.04 -1.28 -2.22", "Mo -1.94 1.29 -2.22", "Mo 3.50 1.29 -2.22", "Mo -0.13 -3.84 -2.22", "Mo 4.41 -1.28 -2.22", "Mo 2.59 3.86 -2.22", "Mo -2.85 3.86 -2.22", "Mo 0.76 1.30 -2.27", "Mo 1.67 -1.27 -2.27", "Mo -0.14 3.87 -2.27", "Mo -3.77 -1.26 -2.27", "Mo 2.58 -3.83 -2.27", "Mo -2.87 -3.83 -2.27", "Mo 2.61 -0.01 -4.49", "Mo -0.13 0.01 -4.49", "Mo 0.78 -2.56 -4.49", "Mo -1.03 2.58 -4.49"]}, "run_times": ["r²SCAN relaxation in VASP (143 atoms): 10,318 s on 32 vCPUs (AMD EPYC).", "single points of a free atom or molecule in VASP, in several spin states (r²SCAN) (1 atoms): 33 s on 16 vCPUs (AMD EPYC).", "a leg of a r²SCAN trajectory in VASP, 4 runs (144 atoms): 10,581 to 12,555 s each on 32 vCPUs (AMD EPYC, Intel Xeon).", "r²SCAN relaxation in VASP, after an impact (143 atoms): 7,382 s on 32 vCPUs (AMD EPYC).", "single points in VASP (r²SCAN, r²SCAN+rVV10, PBEsol, RPBE), 3 runs (143 to 144 atoms): 1,731 to 2,744 s each on 32 vCPUs (AMD EPYC, Intel Xeon).", "single points of a free atom or molecule in VASP, in several spin states (r²SCAN, r²SCAN+rVV10, PBEsol, RPBE) (1 atoms): 46 s on 16 vCPUs (AMD EPYC).", "single point in VASP (r²SCAN), 2 runs (143 atoms): 4,682 to 7,991 s each on 32 vCPUs (AMD EPYC).", "r²SCAN single point in VASP, with Bader's charges by critic2 (143 atoms): 1,373 s on 32 vCPUs (Intel Xeon)."]}